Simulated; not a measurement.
{"material": "P2₁/c XeF₄(100) on P-3m1 TiS₂(0001)", "family": "junctions of semiconductors and insulators", "design": {"substrate": "TiS2", "film": "XeF4", "fit": 1}, "method": "One abrupt interface between two stoichiometric slabs in vacuum, at 0 K, with the film strained to the substrate. Indices are on the axes of each space group's standard setting. Each crystal was relaxed beforehand in r²SCAN+rVV10 in VASP. The learned potential PET-MAD ranked its faces and endings, and with D3 chose the arrangement, and but for magnetic metals and some other magnets set the film's thinning and inner displacements and each slab's far face, which DFT holds as they are. r²SCAN+rVV10 in our DFT code (PAW, 480 eV, dipole correction) relaxed up to 6 Å on each side of the interface, and the same atoms of each slab alone, for up to three pairs of endings. The values are those of the pair with the highest work of separation less the cost of its two cuts, which is the potential's less what the bare slabs gain in DFT. Band edges are those of the unstrained bulk crystals in HSE06, plus any spin–orbit shift from r²SCAN in VASP, lined up by the atoms' potentials in each slab's middle, and followed to the interface along any field there.", "check_against_measurements": {"summary": "The valence offsets were compared with published measurements on 103 pairs, whatever face was measured, and the conduction offsets on 40, many of them derived from measured gaps. They were 0.91 and 0.93 eV off (root mean square). Half of the valence offsets were within 0.38 eV, but 19 missed by over 1 eV, and the worst by 3.9 eV. Sorted afterwards, those with a face that is said to be made neutral by a partly filled plane, or with a warning of a field, did no better than predicting no change, and those with a gap of over 6 eV were about 1.2 eV off. The work and the dipole are unchecked. About a fifth of the library was added after this comparison: most of its magnets, ordered alloys and semimetals, every crystal of over 24 atoms, and those with Pr, Nd or a noble gas.", "properties": {"valence offset": {"bar": "missed, with a mean error in a change of 0.92 eV, against a bar of 0.35 and 1.76 for predicting no change", "least_change_taken_as_resolved": "0.95 eV"}, "conduction offset": {"bar": "missed, with a mean error in a change of 0.70 eV, against a bar of 0.35 and 1.42 for predicting no change", "least_change_taken_as_resolved": "0.95 eV"}}}, "warnings": ["Nothing tests how far the two crystals would react in time, or whether this interface could be grown. Other faces, endings or oxygen contents can give very different values."], "substrate": {"formula": "TiS2", "space_group": "P-3m1", "lattice_lengths_A": [3.412, 3.412, 5.724], "face": "(0001)", "cells_in_the_ending": 1, "outer_planes_before_relaxing": "S, Ti at 1.4 Å, S at 2.8 Å", "on_the_relaxed_bare_face": "each element's outermost atom lies at a depth of 0.0 Å for S and 1.4 Å for Ti", "hse06_gap_eV": 0.61, "r2scan_rvv10_gap_without_spin_orbit_coupling_eV": 0.12, "spin_orbit_coupling_included": false, "bare_ionisation_energy_eV": 6.28, "bare_electron_affinity_eV": 5.67}, "film": {"formula": "XeF4", "space_group": "P2_1/c", "lattice_lengths_A": [4.811, 5.646, 6.76], "face": "(100)", "cells_in_the_ending": 1, "outer_planes_before_relaxing": "F₂, Xe₂F₂ at 1.6 Å, F₂ at 2.0 Å", "on_the_relaxed_bare_face": "each element's outermost atom lies at a depth of 0.0 Å for F and 1.7 Å for Xe", "note": "The lattice lengths are the unstrained crystal's, and the bare levels the strained film's.", "hse06_gap_eV": 4.65, "r2scan_rvv10_gap_without_spin_orbit_coupling_eV": 3.49, "spin_orbit_coupling_included": true, "bare_ionisation_energy_eV": 9.71, "bare_electron_affinity_eV": 5.06}, "fit": "1 cell of XeF₄(100) on 4 of TiS₂(0001), with [010] along [1-100], in 40.3 Å² and 98 atoms; the film is strained by +4.7% and +1.0% in the plane and −2.7% along its normal", "values": {"valence_offset_eV": -3.42, "conduction_offset_eV": 0.61, "work_of_separation_J_per_m2": 0.18, "shortest_distance_across_A": 2.99, "interface_dipole_eV": 0.01, "alignment": "straddling (type I), with the lower conduction edge in TiS₂ and the higher valence edge in TiS₂"}, "standard_errors": {}, "definitions": {"valence_offset_eV": "The film's valence edge less the substrate's.", "conduction_offset_eV": "The film's conduction edge less the substrate's.", "work_of_separation_J_per_m2": "The energy to part the interface into two relaxed slabs, with the film still strained.", "shortest_distance_across_A": "The shortest distance between an atom of the substrate and one of the film.", "interface_dipole_eV": "How far joining raises the film's levels against the substrate's, from where a common vacuum level puts them."}, "search": ["the learned potential PET-MAD, with D3's dispersion, relaxed 32 placings, and has a work of separation of 0.33 J/m² for this one", "TiS₂ ends, before relaxing and in one cell of its face, in S, Ti at 1.4 Å, S at 2.8 Å", "XeF₄ ends, before relaxing and in one cell of its face, in F₂, Xe₂F₂ at 1.6 Å, F₂ at 2.0 Å"], "other_endings": [], "bonding": "shortest distance across 2.99 Å (F–S, the film's atom first); contacts within 1.17 times their covalent radii and 0.7 Å of both atoms' shortest: none", "structure": {"cell_A": [[0.0, 5.91, 0.0], [-6.824, 0.0, 0.0], [0.0, 0.0, 56.0]], "symbols": "S Ti S S Ti S S Ti S S Ti S S Ti S S Ti S S Ti S S Ti S S Ti S S Ti S S Ti S S Ti S S Ti S S Ti S S Ti S S Ti S F F F F Xe Xe F F F F F F F F Xe Xe F F F F F F F F Xe Xe F F F F F F F F Xe Xe F F F F F F F F Xe Xe F F F F", "substrate_atoms": 48, "positions_from_the_learned_potential_A": [[-1.71, 0.98, 7.2], [-3.42, 5.9, 8.61], [-3.41, 1.97, 10.02], [-1.71, 0.98, 12.93], [-3.41, 0.0, 14.34], [-3.41, 1.97, 15.74], [-1.71, 0.98, 18.65], [-3.41, 0.0, 20.06], [-3.41, 1.97, 21.47], [-1.71, 0.99, 24.37], [-3.41, 5.9, 25.77], [-3.42, 1.96, 27.2], [-3.41, 3.93, 7.2], [-5.12, 2.94, 8.61], [-5.12, 4.92, 10.02], [-3.41, 3.94, 12.93], [-5.12, 2.96, 14.34], [-5.12, 4.93, 15.74], [-3.41, 3.94, 18.65], [-5.12, 2.96, 20.06], [-5.12, 4.93, 21.47], [-3.42, 3.93, 24.38], [-5.12, 2.96, 25.82], [-5.12, 4.93, 27.16], [-5.12, 0.98, 7.2], [-0.0, 5.9, 8.61], [-0.0, 1.97, 10.02], [-5.12, 0.98, 12.93], [0.0, 0.0, 14.34], [-0.0, 1.97, 15.74], [-5.12, 0.98, 18.65], [0.0, 0.0, 20.06], [-0.0, 1.97, 21.47], [-5.12, 0.99, 24.37], [-0.0, 5.91, 25.76], [-0.01, 1.96, 27.2], [-0.0, 3.93, 7.2], [-1.71, 2.94, 8.61], [-1.71, 4.92, 10.02], [-6.82, 3.94, 12.93], [-1.71, 2.96, 14.34], [-1.71, 4.93, 15.74], [-6.82, 3.94, 18.65], [-1.71, 2.96, 20.06], [-1.71, 4.93, 21.47], [-0.01, 3.93, 24.38], [-1.71, 2.96, 25.81], [-1.71, 4.93, 27.16], [-5.84, 2.72, 48.75], [-2.58, 1.27, 48.8], [-4.66, 0.34, 47.22], [-1.24, 3.58, 47.32], [-2.69, 0.46, 47.01], [-6.11, 3.46, 46.96], [-0.71, 0.57, 46.87], [-4.15, 3.37, 46.68], [-6.4, 4.28, 45.18], [-2.8, 5.51, 45.24], [-1.96, 2.43, 44.72], [-5.41, 1.45, 44.69], [-0.68, 0.33, 43.21], [-4.06, 3.58, 43.29], [-5.54, 0.44, 42.99], [-2.12, 3.4, 43.0], [-3.57, 0.57, 42.79], [-0.17, 3.22, 42.71], [-2.33, 4.4, 41.31], [-5.64, 5.32, 41.31], [-4.58, 2.38, 40.77], [-1.25, 1.46, 40.75], [-3.34, 0.33, 39.3], [-6.73, 3.58, 39.37], [-1.37, 0.44, 39.08], [-4.78, 3.4, 39.08], [-6.23, 0.57, 38.87], [-2.83, 3.22, 38.8], [-4.99, 4.4, 37.4], [-1.48, 5.32, 37.4], [-0.42, 2.38, 36.86], [-3.91, 1.46, 36.84], [-6.0, 0.33, 35.38], [-2.56, 3.58, 35.46], [-4.04, 0.44, 35.16], [-0.62, 3.4, 35.17], [-2.07, 0.57, 34.95], [-5.5, 3.22, 34.88], [-0.78, 4.4, 33.46], [-4.16, 5.35, 33.45], [-3.06, 2.39, 32.94], [-6.53, 1.43, 32.91], [-1.81, 0.3, 31.38], [-5.21, 3.5, 31.44], [-6.66, 0.44, 31.21], [-3.24, 3.34, 31.22], [-4.69, 0.6, 30.91], [-1.28, 3.19, 30.88], [-3.42, 4.28, 29.48], [-6.79, 5.36, 29.5]], "relaxed_positions_A": [[-1.71, 0.98, 7.2], [-3.42, 5.9, 8.61], [-3.41, 1.97, 10.02], [-1.71, 0.98, 12.93], [-3.41, 0.0, 14.34], [-3.41, 1.97, 15.74], [-1.71, 0.98, 18.65], [-3.41, 0.0, 20.06], [-3.41, 1.97, 21.47], [-1.69, 0.99, 24.36], [-3.4, 5.9, 25.76], [-3.4, 1.96, 27.19], [-3.41, 3.93, 7.2], [-5.12, 2.94, 8.61], [-5.12, 4.92, 10.02], [-3.41, 3.94, 12.93], [-5.12, 2.96, 14.34], [-5.12, 4.93, 15.74], [-3.41, 3.94, 18.65], [-5.12, 2.96, 20.06], [-5.12, 4.93, 21.47], [-3.4, 3.93, 24.37], [-5.1, 2.96, 25.78], [-5.1, 4.93, 27.15], [-5.12, 0.98, 7.2], [-0.0, 5.9, 8.61], [-0.0, 1.97, 10.02], [-5.12, 0.98, 12.93], [0.0, 0.0, 14.34], [0.0, 1.97, 15.74], [-5.12, 0.98, 18.65], [0.0, 0.0, 20.06], [0.0, 1.97, 21.47], [-5.1, 0.99, 24.36], [0.01, 5.91, 25.75], [0.01, 1.96, 27.19], [-0.0, 3.93, 7.2], [-1.71, 2.94, 8.61], [-1.71, 4.92, 10.02], [-6.82, 3.94, 12.93], [-1.71, 2.96, 14.34], [-1.71, 4.93, 15.74], [-6.82, 3.94, 18.65], [-1.71, 2.96, 20.06], [-1.71, 4.93, 21.47], [0.01, 3.93, 24.37], [-1.69, 2.96, 25.78], [-1.69, 4.93, 27.15], [-5.94, 2.72, 48.81], [-2.68, 1.27, 48.85], [-4.76, 0.33, 47.27], [-1.34, 3.57, 47.37], [-2.78, 0.46, 47.07], [-6.21, 3.46, 47.01], [-0.81, 0.57, 46.93], [-4.25, 3.36, 46.73], [-6.5, 4.28, 45.23], [-2.89, 5.51, 45.3], [-2.05, 2.42, 44.78], [-5.51, 1.45, 44.75], [-0.77, 0.32, 43.27], [-4.16, 3.58, 43.34], [-5.63, 0.44, 43.04], [-2.22, 3.39, 43.05], [-3.67, 0.57, 42.84], [-0.27, 3.22, 42.77], [-2.42, 4.4, 41.37], [-5.74, 5.32, 41.37], [-4.68, 2.38, 40.83], [-1.35, 1.45, 40.81], [-3.44, 0.32, 39.35], [-6.82, 3.58, 39.42], [-1.47, 0.44, 39.13], [-4.88, 3.39, 39.14], [-6.33, 0.57, 38.92], [-2.93, 3.22, 38.85], [-5.09, 4.4, 37.45], [-1.58, 5.32, 37.45], [-0.52, 2.38, 36.91], [-4.01, 1.45, 36.89], [-6.1, 0.32, 35.44], [-2.66, 3.58, 35.51], [-4.13, 0.44, 35.21], [-0.72, 3.39, 35.22], [-2.17, 0.57, 35.01], [-5.59, 3.22, 34.93], [-0.87, 4.37, 33.53], [-4.25, 5.36, 33.52], [-3.1, 2.38, 32.98], [-6.55, 1.45, 32.94], [-1.79, 0.31, 31.41], [-5.19, 3.49, 31.44], [-6.66, 0.44, 31.26], [-3.24, 3.35, 31.26], [-4.71, 0.58, 30.99], [-1.3, 3.22, 30.98], [-3.37, 4.31, 29.58], [-6.77, 5.35, 29.6]], "largest_force_eV_per_A": 0.03}, "run_times": ["structure search with the learned potential PET-MAD and D3 (98 atoms): 174 s on 16 vCPUs (Intel Xeon).", "r²SCAN+rVV10 potentials and edges of a bulk crystal in our DFT code, 2 runs (3 to 10 atoms): 9 to 11 s each on 16 vCPUs (AMD EPYC, Intel Xeon).", "HSE06 band edges of a bulk crystal in our DFT code, 2 runs (3 to 10 atoms): 10 to 12 s each on 16 vCPUs (AMD EPYC, Intel Xeon).", "r²SCAN+rVV10 relaxation of a slab in our DFT code, 3 runs (48 to 98 atoms): 16 to 362 s each on 16 vCPUs (AMD EPYC, Intel Xeon).", "r²SCAN+rVV10 single point of a slab in our DFT code, 3 runs (48 to 98 atoms): 10 to 112 s each on 16 vCPUs (AMD EPYC, Intel Xeon)."]}